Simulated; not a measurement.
{"formula": "CaAl4S7", "space_group": "Pmn2_1", "property": "band gap", "method": {"name": "HSE06, without phonons or spin–orbit coupling, but for the values that name the coupling", "program": "dft"}, "notes": ["Coordinates of k are in the reciprocal axes of the conventional cell."], "structure": {"cell": {"a": 15.119, "b": 6.263, "c": 6.065}, "sites": [["Ca", "2a", 0, 0.0793, 0], ["Al", "4b", 0.1203, 0.6522, 0.2228], ["Al", "4b", 0.2493, 0.8352, 0.7341], ["S", "2a", 0, 0.812, 0.3603], ["S", "4b", 0.1184, 0.7286, 0.8612], ["S", "4b", 0.1191, 0.3064, 0.3114], ["S", "4b", 0.2448, 0.8176, 0.3543]], "relaxed_in": "r²SCAN", "starting_structure": "a guess, made by putting other elements into another crystal's structure, and relaxing or resizing it with learned potentials"}, "values": {"band_gap_eV": 4.52, "gap_type": "indirect, but nearly direct", "valence_top_at": "zone-boundary point k = (0.5, 0, 0)", "conduction_bottom_at": "Γ", "least_direct_gap_eV": 4.53, "least_direct_gap_at": "Γ", "band_gap_with_spin_orbit_eV": 4.51}, "ground_state": {"method": "r²SCAN", "program": "dft", "energy_above_hull_meV_per_atom": 53, "band_gap_eV": 3.91, "magnetic_order": "none"}, "notes_on_the_results": {"notes": ["At their nearest, the two edges' k-points lie 0.21 Å⁻¹ apart.", "The gap with spin–orbit coupling is HSE06's, less the 0.01 eV that the coupling takes from the gap in r²SCAN on this structure."], "on_the_method": {"known_error": "In our tests on crystals other than halides to which it gave 4 to 6 eV, HSE06 missed 14 measured band gaps by 0.4 eV on average, nearly always too narrow, and 28 edges of absorption by as much, either way."}}, "run_times": {"this_property": ["HSE06 single point with band energies (24 atoms, 12 k-points, bands at 8 k-points): 52 s on 16 vCPUs (AMD EPYC).", "r²SCAN+SOC single point with band energies (24 atoms, 18 k-points, with a search for the band edges over many further k-points): 3.3 min on 16 vCPUs (AMD EPYC).", "Together these used 67 vCPU-minutes.", "Of these, the runs added for a study of the band edges with spin–orbit coupling (methods run: r²SCAN+SOC) used 53 vCPU-minutes.", "A calculation may also rest on runs that weren't added for it."]}}